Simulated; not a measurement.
{"series": "Thermal ALD from Co(tmeda)Cl2 and AlH3(N(CH3)3)", "what_changes": "the film or its face", "about": "These values are gathered from the members' own records, and the series may have further members that aren't given here. A pair of members is compared in the methods that have both. The methods disagree on it if two put it in opposite orders, each by more than any stated margin, and it's otherwise too close to tell if one is within that margin. Signs are counted likewise. A percentage is null where the mean size is within the margin. Agreement between methods doesn't show that they're right.", "quantities": [{"quantity": "the lowest temperature at which one dose of the precursor by itself leaves a C atom a nm² in broken ligands, in K", "methods_and_checks": ["Our own mean-field simulations of thermal ALD on one face of the film, every 25 °C from 50 to 650 °C, with rate constants from plane-wave DFT: rev-vdW-DF2's structures and vibrations, and each functional's single points. Doses are 10 Pa of the precursor for 2 s and 100 Pa of each co-reactant for 10 s. optB88-vdW is close kin to rev-vdW-DF2, and RPBE has no dispersion, which can give a molecule a false barrier to landing. The model has only the film's own surface and buries free carbon only where a quantity says so, so it can miss the decomposition that ends a real window. It assumes that by-products never return, so that an uphill cycle can run, that a dose of Si or B limits itself, and that just one layer of a compound film can react in a cycle, and mixes freely. It also assumes that H and a co-reactant's own species don't crowd the precursor's, though in DFT's layers they do. Many windows rest on that, so a note gives rev-vdW-DF2's value with shared crowding where it differs. Each cycle has its own list of steps, whose choice can change a carbon-bearing precursor's growth hundreds of times, and decide whether there is any. A full layer can jam, since a step's products need their whole size in it, which can give a false lack of growth. Growth can be very sensitive to those sizes: making one residue 7% smaller cut one cycle's a hundredfold, and giving fragments that differ only in H their own sizes, in place of one, moved some onsets by over 200 K, in several functionals alike. Growth counts as the film's where it's near its composition, the precursor doesn't go on depositing with its residues, and no one foreign solid stays favoured, with over one atom a nm² of its foreign elements on the face, through all the doses (in unlimited growth, the precursor's) of the last cycle, or of most of the last ones where they swing. One usually is after some dose, so a real film may be impure. Growth doesn't count as self-limited where a longer dose of the precursor, or of a co-reactant with Al or Zn, was found to raise the deposit steeply, to several layers. All four functionals put every checked deposition from a halide, a carbonyl or RuO4 too far uphill, by about half of its enthalpy's mean size, so a lack of growth, or etching, may be false even where they agree. This model missed our pass mark against published processes (70% of each outcome right, and temperatures within 50 K, better than guessing their median and 75% in order). So did an earlier version, whose cases guided its changes. It ran at its own doses, on flat faces, and is fitted to no case, but wasn't built blind to any. Growth counted, self-limited or not, at any temperature that the paper tried, unless one foreign solid stayed favoured. The figures are rev-vdW-DF2's. Its new cases are too few for a pass. Of 6 processes that grew the metal, it grew it in 3, but all of those are just old cases with one more dose. In 6 that grew an oxide or a nitride, it grew no metal, but nothing else either. For 7 precursors, its temperatures of decomposition were a mean 219 K from the published ones (42% of the absolute temperature; +162 K with its sign), or 120 K (23%; +40 K) if their carbon can become graphite, against 85 K for guessing their median. Many of the published ones are only upper bounds, and one is disputed. On the old cases, which are no test of the changes, it grew the metal in 19 of the 24 that did (RPBE in 4, and rev-vdW-DF2 in 2 if every adsorbate crowds every other), and wrongly in 3 of the 11 that didn't. It was off by 78 K (16%; +58 K) in 18 lowest reported temperatures of growth, against 47 K for guessing, and by 267 K (50%; +255 K) in 8 of decomposition, or 126 K (24%; +37 K) with graphite, against 86 K. Temperatures outside 50 to 650 °C count as those ends, and without graphite 9 of the 15 precursors didn't decompose below 650 °C. Most of the processes that grew the metal burn the ligands of Ru, Rh or Ir, and none confirms the model's growth from a chloride, or of a silicide or an aluminide. The model also missed our pass mark on published processes for Co, Cu, Ni, Pt, W and four nitrides, with no silicide or aluminide among them. They were listed beforehand, but the model was then changed after runs on closely related cycles, and a few weren't calculated. In rev-vdW-DF2 it grew the metal in 13 of 15 that did (7 if every adsorbate crowds every other, and 4 in RPBE), though two of those were only a Cu precursor's own decomposition. The count stayed at 13 until more of nitrogen's steps were added, which made it 14, but that came after these results had been seen, so the gain is no test. It grew the metal in just 2 of 12 more that had been set aside as poorer tests. It grew a conducting nitride in 2 of 10 that did, and only from 450 °C. Of 28 that gave an oxide, another nitride or nothing, it wrongly grew the conductor in 11 (4 with that crowding), and nothing in 14. With O₂ or O₃ as the only co-reactant, all 12 processes of Co, Cu, Ni and W really gave oxides, but it gave the metal in 7. It was off by a mean 122 K (23% of the absolute temperature; +89 K with its sign) in 11 lowest reported temperatures of growth, most of all on the nitrides, against 79 K for guessing their median. In 11 temperatures of decomposition, many only bounds and none on Cu or Ni, it was off by 264 K (51%; +264 K), or 135 K (26%; +84 K) with graphite, against 66 K. Those figures count as 650 °C the 2 that didn't grow below that, and the 7 that didn't decompose (1 with graphite)."], "members": [{"member": "Co(0001)", "note": "None up to 923 K in RPBE. The precursor's carbon has no sink in the model's main runs, so any that stays shuts the face, and limits the growth by assumption. A lack of deposition by the precursor alone, or a window's upper end, is therefore no sign that it's stable. In the other limit, if its carbon can also become graphite with no barrier, which may be too easy, the precursor alone still stops up to 650 °C in rev-vdW-DF2. Other residues, or fragments that don't reach bare C, can still shut the face, so that is no sign of stability either. Near or below the simulated amounts of C*, DFT's layers rebuild the face or react, so their saturation is unsure, and a real face may go on reacting.", "r²SCAN+rVV10": 498.0}, {"member": "CoAl(110)", "note": "None up to 923 K in RPBE. Perhaps lower in rev-vdW-DF2, r²SCAN+rVV10 and optB88-vdW. The precursor's carbon has no sink in the model's main runs, so any that stays shuts the face, and limits the growth by assumption. A lack of deposition by the precursor alone, or a window's upper end, is therefore no sign that it's stable. In the other limit, if its carbon can also become graphite with no barrier, which may be too easy, the precursor alone first goes on depositing at 500 °C in rev-vdW-DF2. Only bare C atoms and chains become graphite, so any other fragments can jam the face, and delay that by over 100 K.", "rev-vdW-DF2": 323.0, "r²SCAN+rVV10": 323.0, "optB88-vdW": 323.0}]}, {"quantity": "the width of the film's window of self-limited growth up to 400 °C, in K (25 for each temperature in it)", "methods_and_checks": ["Our own mean-field simulations of thermal ALD on one face of the film, every 25 °C from 50 to 650 °C, with rate constants from plane-wave DFT: rev-vdW-DF2's structures and vibrations, and each functional's single points. Doses are 10 Pa of the precursor for 2 s and 100 Pa of each co-reactant for 10 s. optB88-vdW is close kin to rev-vdW-DF2, and RPBE has no dispersion, which can give a molecule a false barrier to landing. The model has only the film's own surface and buries free carbon only where a quantity says so, so it can miss the decomposition that ends a real window. It assumes that by-products never return, so that an uphill cycle can run, that a dose of Si or B limits itself, and that just one layer of a compound film can react in a cycle, and mixes freely. It also assumes that H and a co-reactant's own species don't crowd the precursor's, though in DFT's layers they do. Many windows rest on that, so a note gives rev-vdW-DF2's value with shared crowding where it differs. Each cycle has its own list of steps, whose choice can change a carbon-bearing precursor's growth hundreds of times, and decide whether there is any. A full layer can jam, since a step's products need their whole size in it, which can give a false lack of growth. Growth can be very sensitive to those sizes: making one residue 7% smaller cut one cycle's a hundredfold, and giving fragments that differ only in H their own sizes, in place of one, moved some onsets by over 200 K, in several functionals alike. Growth counts as the film's where it's near its composition, the precursor doesn't go on depositing with its residues, and no one foreign solid stays favoured, with over one atom a nm² of its foreign elements on the face, through all the doses (in unlimited growth, the precursor's) of the last cycle, or of most of the last ones where they swing. One usually is after some dose, so a real film may be impure. Growth doesn't count as self-limited where a longer dose of the precursor, or of a co-reactant with Al or Zn, was found to raise the deposit steeply, to several layers. All four functionals put every checked deposition from a halide, a carbonyl or RuO4 too far uphill, by about half of its enthalpy's mean size, so a lack of growth, or etching, may be false even where they agree. This model missed our pass mark against published processes (70% of each outcome right, and temperatures within 50 K, better than guessing their median and 75% in order). So did an earlier version, whose cases guided its changes. It ran at its own doses, on flat faces, and is fitted to no case, but wasn't built blind to any. Growth counted, self-limited or not, at any temperature that the paper tried, unless one foreign solid stayed favoured. The figures are rev-vdW-DF2's. Its new cases are too few for a pass. Of 6 processes that grew the metal, it grew it in 3, but all of those are just old cases with one more dose. In 6 that grew an oxide or a nitride, it grew no metal, but nothing else either. For 7 precursors, its temperatures of decomposition were a mean 219 K from the published ones (42% of the absolute temperature; +162 K with its sign), or 120 K (23%; +40 K) if their carbon can become graphite, against 85 K for guessing their median. Many of the published ones are only upper bounds, and one is disputed. On the old cases, which are no test of the changes, it grew the metal in 19 of the 24 that did (RPBE in 4, and rev-vdW-DF2 in 2 if every adsorbate crowds every other), and wrongly in 3 of the 11 that didn't. It was off by 78 K (16%; +58 K) in 18 lowest reported temperatures of growth, against 47 K for guessing, and by 267 K (50%; +255 K) in 8 of decomposition, or 126 K (24%; +37 K) with graphite, against 86 K. Temperatures outside 50 to 650 °C count as those ends, and without graphite 9 of the 15 precursors didn't decompose below 650 °C. Most of the processes that grew the metal burn the ligands of Ru, Rh or Ir, and none confirms the model's growth from a chloride, or of a silicide or an aluminide. The model also missed our pass mark on published processes for Co, Cu, Ni, Pt, W and four nitrides, with no silicide or aluminide among them. They were listed beforehand, but the model was then changed after runs on closely related cycles, and a few weren't calculated. In rev-vdW-DF2 it grew the metal in 13 of 15 that did (7 if every adsorbate crowds every other, and 4 in RPBE), though two of those were only a Cu precursor's own decomposition. The count stayed at 13 until more of nitrogen's steps were added, which made it 14, but that came after these results had been seen, so the gain is no test. It grew the metal in just 2 of 12 more that had been set aside as poorer tests. It grew a conducting nitride in 2 of 10 that did, and only from 450 °C. Of 28 that gave an oxide, another nitride or nothing, it wrongly grew the conductor in 11 (4 with that crowding), and nothing in 14. With O₂ or O₃ as the only co-reactant, all 12 processes of Co, Cu, Ni and W really gave oxides, but it gave the metal in 7. It was off by a mean 122 K (23% of the absolute temperature; +89 K with its sign) in 11 lowest reported temperatures of growth, most of all on the nitrides, against 79 K for guessing their median. In 11 temperatures of decomposition, many only bounds and none on Cu or Ni, it was off by 264 K (51%; +264 K), or 135 K (26%; +84 K) with graphite, against 66 K. Those figures count as 650 °C the 2 that didn't grow below that, and the 7 that didn't decompose (1 with graphite)."], "members": [{"member": "Co(0001)", "note": "The precursor's carbon has no sink in the model's main runs, so any that stays shuts the face, and limits the growth by assumption. A lack of deposition by the precursor alone, or a window's upper end, is therefore no sign that it's stable. In the other limit, if its carbon can also become graphite with no barrier, which may be too easy, the precursor alone still stops up to 650 °C in rev-vdW-DF2. Other residues, or fragments that don't reach bare C, can still shut the face, so that is no sign of stability either. No calculated solid limits how fast AlHCl2 can leave, so that volatility is assumed. AlCl leaves as fast as its vapour pressure in the model allows at 175 to 250 °C in rev-vdW-DF2; 300 °C in r²SCAN+rVV10; 150 to 200 °C in optB88-vdW. That rate is an upper bound, and the pressure can be several powers of ten off, so any etching, onset or end of growth there is unsure. Near or below the simulated amounts of C*, DFT's layers rebuild the face or react, so their saturation is unsure, and a real face may go on reacting.", "rev-vdW-DF2": 0.0, "r²SCAN+rVV10": 0.0, "optB88-vdW": 0.0, "RPBE": 0.0}, {"member": "CoAl(110)", "note": "The precursor's carbon has no sink in the model's main runs, so any that stays shuts the face, and limits the growth by assumption. A lack of deposition by the precursor alone, or a window's upper end, is therefore no sign that it's stable. In the other limit, if its carbon can also become graphite with no barrier, which may be too easy, the precursor alone first goes on depositing at 500 °C in rev-vdW-DF2. Only bare C atoms and chains become graphite, so any other fragments can jam the face, and delay that by over 100 K.", "rev-vdW-DF2": 0.0, "r²SCAN+rVV10": 0.0, "optB88-vdW": 0.0, "RPBE": 0.0}], "agreement": {"margin": 25.0, "all methods but RPBE": {"on_each_member's_sign": {"agree": 0, "disagree": 0, "too_close_to_tell": 2}, "on_each_pair's_order": {"agree": 0, "disagree": 0, "too_close_to_tell": 1}}, "all methods": {"on_each_member's_sign": {"agree": 0, "disagree": 0, "too_close_to_tell": 2}, "on_each_pair's_order": {"agree": 0, "disagree": 0, "too_close_to_tell": 1}}, "r²SCAN+rVV10 against rev-vdW-DF2": {"on_each_member's_sign": {"agree": 0, "disagree": 0, "too_close_to_tell": 2}, "on_each_pair's_order": {"agree": 0, "disagree": 0, "too_close_to_tell": 1}, "mean_difference": 0.0, "mean_absolute_difference_as_percent_of_the_mean_size": null, "mean_absolute_difference_in_changes_between_members_as_percent_of_their_mean_size": null}, "optB88-vdW against rev-vdW-DF2": {"on_each_member's_sign": {"agree": 0, "disagree": 0, "too_close_to_tell": 2}, "on_each_pair's_order": {"agree": 0, "disagree": 0, "too_close_to_tell": 1}, "mean_difference": 0.0, "mean_absolute_difference_as_percent_of_the_mean_size": null, "mean_absolute_difference_in_changes_between_members_as_percent_of_their_mean_size": null}, "RPBE against rev-vdW-DF2": {"on_each_member's_sign": {"agree": 0, "disagree": 0, "too_close_to_tell": 2}, "on_each_pair's_order": {"agree": 0, "disagree": 0, "too_close_to_tell": 1}, "mean_difference": 0.0, "mean_absolute_difference_as_percent_of_the_mean_size": null, "mean_absolute_difference_in_changes_between_members_as_percent_of_their_mean_size": null}}}]}